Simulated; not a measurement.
{"formula": "Ti3Rh", "space_group": "Immm", "property": "plasma frequency and Fermi velocity", "method": {"name": "r²SCAN", "program": "The DFT code and BoltzTraP2 26.3.1", "known_error": "In our tests on 28 metals, its plasma frequencies missed the measured ones by 13% in the median and were mostly too high, most of all in the magnets Fe and FeSn, at 1.7 and 2.6 times the measured."}, "notes": ["BoltzTraP2 interpolated the bands from 1241 irreducible k-points. The sums over the Fermi surface are at 300 K, without spin–orbit coupling, averaged over magnetic domains. The plasma frequency is Drude's, unscreened. All electrons are taken to have one mean free path λ, which isn't calculated. Correlations that make electrons heavier are left out.", "These are the figures of the magnetic order that is given, and can change much with that order."], "caution": "The crystal's structure or ground state is in some doubt; see the notes after the results.", "values": {"plasma_frequency_eV": 3.67, "rms_fermi_velocity_1e5_m_per_s": 3.09, "resistivity_times_mean_free_path_1e-16_ohm_m2": 12.0, "lowest_plasma_frequency_eV": 2.65, "highest_plasma_frequency_eV": 4.12, "resistivity_times_mean_free_path_along_best_axis_1e-16_ohm_m2": 9.62, "resistivity_times_mean_free_path_along_worst_axis_1e-16_ohm_m2": 23.7}, "structure": {"cell": {"a": 3.092, "b": 4.432, "c": 9.111}, "sites": [["Ti", "2a", 0, 0, 0], ["Ti", "4j", 0.5, 0, 0.2624], ["Rh", "2c", 0.5, 0.5, 0]], "relaxed_in": "r²SCAN", "starting_structure": "a guess, made by putting other elements into another crystal's structure, and relaxing or resizing it with learned potentials"}, "ground_state": {"method": "r²SCAN", "program": "dft", "energy_above_hull_meV_per_atom": 24, "magnetic_order": "antiferromagnetic", "kind_of_order_is_decided_in_this_method": false}, "notes_on_the_results": {"notes": ["The plasma frequency is 4.12 eV along b, 4.06 along a and 2.65 along c, with a root mean square of 3.67. On their own k-mesh, these sums have 0.85 states per eV and atom at the Fermi level.", "The resistivity times λ is 9.62 × 10⁻¹⁶ Ω m² along b, 9.71 along a and 23.7 along c, with a harmonic mean of 12.0.", "The remaining notes are on the crystal's structure and ground state.", "The magnetic order is undecided, since the lowest states are too close to rank with confidence. Only some starts reach its moments, and DFT often gives such a metal moments that the real one lacks, so this one's may not be real.", "In its magnetic order, a distortion strains the crystal by up to 0.2%, which is averaged out in the structure that is given."]}, "run_times": {"this_property": ["r²SCAN single point with band energies, 6 runs (8 atoms, 1,728 k-points, spin-polarised): from 24 s (bands at 165 k-points) to 59 s (bands at 320 k-points) on 16 vCPUs, summing to 4.3 min.", "BoltzTraP2, band interpolation and Boltzmann transport, 3 runs (8 atoms, 14 bands): from 5 s (165 irreducible k-points) to 9 s (1,241 irreducible k-points) on 4 vCPUs (Intel Xeon), summing to 19 s.", "Together these used 71 vCPU-minutes."]}}